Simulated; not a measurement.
{"material": "amorphous Si₉₄Al₆ oxynitride with 8% N", "family": "silicate, aluminate and oxynitride glasses", "design": {"Al": 6, "Mg": 0, "Sr": 0, "La": 0, "Y": 0, "Sc": 0, "Ta": 0, "Ti": 0, "nitrogen": 8}, "nominal_atomic_percent": {"Si": 32.48, "Al": 2.07, "O": 60.21, "N": 5.24}, "method": "One small cell of this glass, which a learned potential quenched from the melt. r²SCAN in the DFT code relaxed the atoms without spin, in a cell whose volume the potential had set, and HSE06 was run on the result. A gap lies between a cell's highest filled and lowest empty levels at Γ, so tail and defect states count. The formation energy is from the elements' crystals and O₂ and N₂ molecules, with no correction. The quench is many orders of magnitude faster than any real melt's, and the glass has no hydrogen or pores, so a deposited film may be denser or lighter. This composition may crystallise, unmix or lose nitrogen when it is really melted.", "check_against_measurements": "None of these values has been checked against measurements.", "atoms_in_the_cell": {"Al": 1, "N": 5, "O": 48, "Si": 27}, "shows_crystalline_order": false, "formation_energy_ev_per_atom": -2.664, "r2scan_gap_ev": 4.182, "hse06_gap_ev": 5.124, "relaxation": {"converged": true, "steps": 9, "energy_change_ev": -0.131, "largest_force_left_ev_per_angstrom": 0.046}, "structure_from_the_learned_potential": {"cubic_cell_side_angstrom": 10.586, "positions_angstrom": {"Al": [[4.497, 0.149, 4.039]], "N": [[1.877, 9.757, 6.819], [6.388, 10.296, 3.494], [9.728, 9.223, 7.571], [9.625, 2.582, 0.346], [0.472, 3.873, 2.539]], "O": [[7.809, 4.23, 4.183], [6.891, 8.813, 1.213], [9.716, 8.941, 10.51], [5.866, 3.787, 7.916], [6.898, 6.568, 3.027], [8.374, 4.566, 1.625], [2.037, 5.287, 4.355], [7.649, 1.67, 5.114], [8.387, 0.285, 1.262], [1.977, 8.352, 1.349], [9.639, 8.89, 2.66], [3.075, 0.95, 8.637], [7.449, 9.769, 5.989], [10.018, 10.339, 5.421], [3.422, 3.607, 8.539], [3.966, 1.268, 2.807], [1.618, 9.623, 9.551], [3.815, 4.692, 6.203], [3.419, 9.472, 4.486], [5.59, 7.422, 9.981], [4.5, 6.094, 8.137], [10.213, 5.046, 10.384], [10.503, 6.445, 3.243], [3.868, 8.793, 8.468], [10.45, 3.657, 8.27], [1.062, 8.474, 4.457], [3.072, 6.864, 10.142], [8.066, 6.76, 0.251], [9.739, 3.097, 5.624], [7.577, 8.779, 9.184], [5.805, 0.626, 1.018], [4.38, 7.065, 1.827], [1.539, 2.822, 10.042], [9.157, 7.9, 5.05], [4.545, 6.24, 4.281], [5.711, 4.653, 2.392], [8.219, 2.658, 7.662], [2.841, 7.268, 5.952], [3.962, 2.292, 0.197], [7.754, 4.615, 9.488], [5.249, 0.707, 5.527], [2.091, 5.816, 1.806], [8.947, 0.481, 9.329], [3.295, 10.46, 0.745], [7.093, 2.181, 9.937], [0.592, 10.558, 1.246], [8.963, 2.291, 3.011], [0.13, 1.322, 7.371]], "Si": [[7.175, 3.302, 8.717], [7.27, 4.969, 2.857], [2.694, 9.948, 8.348], [7.013, 7.94, 10.453], [9.771, 9.753, 1.328], [5.259, 6.216, 2.86], [3.27, 5.865, 5.213], [8.579, 2.812, 4.513], [8.625, 5.29, 0.06], [1.099, 5.3, 3.002], [8.945, 9.201, 6.004], [9.781, 2.651, 7.192], [4.421, 4.534, 7.7], [6.742, 0.336, 5.053], [9.042, 9.458, 9.093], [3.001, 2.374, 9.47], [8.442, 1.445, 10.497], [0.271, 10.379, 6.841], [6.766, 10.258, 1.895], [0.104, 3.517, 9.879], [4.248, 1.091, 1.247], [4.244, 7.329, 9.123], [1.872, 9.767, 0.572], [2.349, 8.755, 5.425], [10.268, 7.915, 3.837], [9.729, 3.25, 1.946], [2.882, 7.019, 1.147]]}}, "structure_relaxed_by_dft": {"cubic_cell_side_angstrom": 10.586, "positions_angstrom": {"Al": [[4.489, 0.181, 4.044]], "N": [[1.888, 9.779, 6.802], [6.368, 10.341, 3.476], [9.73, 9.253, 7.545], [9.639, 2.574, 0.369], [0.501, 3.888, 2.564]], "O": [[7.761, 4.19, 4.143], [6.946, 8.799, 1.201], [9.686, 8.912, 10.518], [5.852, 3.777, 7.948], [6.893, 6.553, 3.061], [8.365, 4.577, 1.625], [2.008, 5.321, 4.407], [7.635, 1.653, 5.112], [8.37, 0.287, 1.255], [1.983, 8.377, 1.377], [9.646, 8.896, 2.672], [3.063, 0.952, 8.643], [7.453, 9.756, 5.965], [10.031, 10.326, 5.383], [3.392, 3.625, 8.543], [3.997, 1.307, 2.802], [1.609, 9.615, 9.547], [3.83, 4.702, 6.217], [3.424, 9.478, 4.461], [5.602, 7.459, 9.982], [4.499, 6.095, 8.173], [10.226, 5.034, 10.397], [10.519, 6.46, 3.207], [3.862, 8.804, 8.464], [10.412, 3.636, 8.285], [1.078, 8.443, 4.474], [3.082, 6.904, 10.17], [8.064, 6.739, 0.199], [9.695, 3.119, 5.631], [7.589, 8.784, 9.141], [5.751, 0.532, 0.97], [4.405, 7.133, 1.846], [1.535, 2.807, 10.049], [9.164, 7.889, 5.048], [4.525, 6.211, 4.264], [5.694, 4.671, 2.354], [8.189, 2.605, 7.67], [2.884, 7.289, 5.962], [3.985, 2.311, 0.185], [7.785, 4.57, 9.486], [5.241, 0.677, 5.549], [2.155, 5.831, 1.854], [8.993, 0.475, 9.344], [3.233, 10.52, 0.738], [7.105, 2.158, 9.958], [0.558, 10.554, 1.235], [8.991, 2.261, 3.027], [0.1, 1.321, 7.336]], "Si": [[7.168, 3.274, 8.731], [7.247, 4.964, 2.833], [2.687, 9.953, 8.345], [7.042, 7.948, 10.42], [9.752, 9.736, 1.328], [5.262, 6.219, 2.858], [3.274, 5.877, 5.231], [8.551, 2.798, 4.51], [8.633, 5.265, 0.072], [1.127, 5.319, 3.023], [8.952, 9.203, 5.976], [9.747, 2.647, 7.187], [4.416, 4.545, 7.715], [6.72, 0.318, 5.051], [9.06, 9.453, 9.076], [3.003, 2.374, 9.474], [8.461, 1.44, 10.499], [0.278, 10.391, 6.797], [6.746, 10.243, 1.888], [0.105, 3.515, 9.882], [4.237, 1.104, 1.243], [4.241, 7.354, 9.138], [1.844, 9.773, 0.571], [2.374, 8.757, 5.413], [10.283, 7.911, 3.849], [9.794, 3.201, 1.981], [2.904, 7.053, 1.183]]}}, "run_times": ["a learned potential's quench at 7 K/ps in LAMMPS, 4 melts to a run, 4 runs (399 to 402 atoms): 3,633 to 4,667 s each on 4 vCPUs (AMD EPYC).", "a learned potential's quench of 6 small cells in LAMMPS (81 atoms): 297 s on 4 vCPUs (AMD EPYC).", "r²SCAN relaxation, 6 runs (81 atoms): 27 to 55 s each on 16 vCPUs (Intel Xeon).", "r²SCAN single point, 6 runs (81 atoms): 9 to 14 s each on 16 vCPUs (Intel Xeon).", "HSE06 single point, 6 runs (81 atoms): 18 to 41 s each on 16 vCPUs (Intel Xeon)."]}